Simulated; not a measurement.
{"material": "Pm-3m TaIr₃(111) on R3m MoS₂(0001)", "family": "metals on semiconductors and insulators", "design": {"substrate": "MoS2 R3m", "film": "TaIr3", "fit": 1}, "method": "One abrupt interface between two stoichiometric slabs in vacuum, at 0 K, with the film strained to the substrate. Indices are on the axes of each space group's standard setting. Each crystal was relaxed beforehand in r²SCAN+rVV10 in VASP. The learned potential PET-MAD ranked its faces and endings, and with D3 chose the arrangement, and but for magnetic metals and some other magnets set the film's thinning and inner displacements and each slab's far face, which DFT holds as they are. r²SCAN+rVV10 in our DFT code (PAW, 480 eV, dipole correction) relaxed up to 6 Å on each side of the interface, and the same atoms of each slab alone, for up to three pairs of endings. The values are those of the pair with the highest work of separation less the cost of its two cuts, which is the potential's less what the bare slabs gain in DFT. Band edges are those of the unstrained bulk crystals in HSE06, plus any spin–orbit shift from r²SCAN in VASP, lined up by the atoms' potentials in each slab's middle, and followed to the interface along any field there.", "check_against_measurements": {"summary": "The barriers were compared with published measurements on 249 pairs, whatever face was measured and with a pair's two barriers related by its measured gap, and were 0.45 eV off for electrons and 0.53 for holes (root mean square), with the largest misses on wide gaps. Their differences between two substrates under one metal beat predicting none, though for electrons only narrowly without the gaps of over 5 eV, but those between two metals on one substrate didn't: they were 0.44 eV off against 0.38, though 70% of those measured at 0.2 eV or more had the right sign. The works were compared with those of 62 pairs, mostly from liquid drops on ceramics or glass and then raised by 28% (the median by which the solid metals' calculated surface energies exceed their liquids' measured surface tensions), and were 0.76 J/m² too high on average, most of all on nitrides, SiC and diamond, and their differences were worse than predicting none (1.04 against 0.54 J/m²). The dipole is unchecked. Where two metals' barriers were calculated to differ by 0.65 eV or more, the measured difference was typically a third of that, so a ranking of metals is the calculation's, and may not hold in real contacts. The 25 electron barriers that were calculated at 0.6 eV or less, with 1.5 eV or more for holes, were 0.5 eV too low on average. About a fifth of the library was added after this comparison: most of its magnets, ordered alloys and semimetals, every crystal of over 24 atoms, and those with Pr, Nd or a noble gas. Eleven electron barriers with those metals, seven of them Cr's, were then 0.77 eV off, or 0.43 without Cr on BN, which was 2.2 eV too low. Three more were stopped unfinished.", "properties": {"electron barrier": {"bar": "missed, with an error in a change of substrate of 0.63 eV, against a bar of 0.40 and 1.31 for predicting no change", "least_change_taken_as_resolved": "0.65 eV"}, "hole barrier": {"bar": "missed, with an error in a change of substrate of 0.80 eV, against a bar of 0.40 and 1.71 for predicting no change", "least_change_taken_as_resolved": "0.8 eV"}}, "failed": {"a barrier's change between two metals on one substrate": "an error of 0.44 eV, against a bar of 0.40 and 0.38 for predicting no change", "work of separation": "an error in a change of 1.04 J/m², against a bar of 0.45 and 0.54 for predicting no change"}}, "known_limit": "Against measurements of liquid metals on crystals with a gap, this method's works of separation did worse than predicting no change. They are those of ideal, clean faces, and can be many times the measured ones, above all on diamond, SiC and nitrides. Our DFT code often warns that a k-mesh, which is shifted off Γ, lacks the crystal's symmetry. For 107 bulk crystals with that warning, the HSE06 gaps were within 0.1 eV of VASP's. Its effect on the slabs is untested.", "warnings": ["Nothing tests how far the two crystals would react in time, or whether this interface could be grown. Other faces, endings or oxygen contents can give very different values."], "substrate": {"formula": "MoS2", "space_group": "R3m", "lattice_lengths_A": [3.178, 3.178, 18.608], "face": "(0001)", "cells_in_the_ending": 1, "outer_planes_before_relaxing": "S, Mo at 1.6 Å", "on_the_relaxed_bare_face": "each element's outermost atom lies at a depth of 0.0 Å for S and 1.6 Å for Mo", "hse06_gap_eV": 1.41, "r2scan_rvv10_gap_without_spin_orbit_coupling_eV": 1.02, "spin_orbit_coupling_included": true, "bare_ionisation_energy_eV": 5.74, "bare_electron_affinity_eV": 4.32}, "film": {"formula": "TaIr3", "space_group": "Pm-3m", "lattice_lengths_A": [3.886, 3.886, 3.886], "face": "(111)", "cells_in_the_ending": 1, "outer_planes_before_relaxing": "TaIr₃, TaIr₃ at 2.2 Å", "on_the_relaxed_bare_face": "each element's outermost atom lies at a depth of 0.0 Å for Ir and 0.0 Å for Ta", "note": "The lattice lengths are the unstrained crystal's, and the bare levels the strained film's.", "bare_work_function_eV": 5.43}, "fit": "1 cell of TaIr₃(111) on 3 of MoS₂(0001), with [1-10] along [10-10], in 26.2 Å² and 60 atoms; the film is strained by +0.1% and +0.1% in the plane and +0.1% along its normal", "values": {"electron_barrier_eV": 0.48, "hole_barrier_eV": 0.93, "work_of_separation_J_per_m2": 1.54, "shortest_distance_across_A": 2.34, "interface_dipole_eV": 0.62}, "standard_errors": {}, "definitions": {"electron_barrier_eV": "The substrate's conduction edge less the Fermi level.", "hole_barrier_eV": "The Fermi level less the substrate's valence edge.", "work_of_separation_J_per_m2": "The energy to part the interface into two relaxed slabs, with the film still strained.", "shortest_distance_across_A": "The shortest distance between an atom of the substrate and one of the film.", "interface_dipole_eV": "How far joining raises the film's levels against the substrate's, from where a common vacuum level puts them."}, "search": ["the learned potential PET-MAD, with D3's dispersion, relaxed 32 placings, and has a work of separation of 1.85 J/m² for this one", "MoS₂ ends, before relaxing and in one cell of its face, in S, Mo at 1.6 Å", "TaIr₃ ends, before relaxing and in one cell of its face, in TaIr₃, TaIr₃ at 2.2 Å"], "other_endings": [], "bonding": "shortest distance across 2.34 Å (Ir–S, the film's atom first); contacts within 1.17 times their covalent radii and 0.7 Å of both atoms' shortest: Ir–S 11.4 per nm² at 2.34–2.35 Å, Ta–S 11.4 per nm² at 2.99–3.01 Å", "structure": {"cell_A": [[0.0, 5.504, 0.0], [-4.766, -2.752, 0.0], [0.0, 0.0, 48.0]], "symbols": "S Mo S S Mo S S Mo S S Mo S S Mo S S Mo S S Mo S S Mo S S Mo S S Mo S S Mo S S Mo S Ta Ir Ir Ir Ta Ir Ir Ir Ta Ir Ir Ir Ta Ir Ir Ir Ta Ir Ir Ir Ta Ir Ir Ir", "substrate_atoms": 36, "positions_from_the_learned_potential_A": [[-1.59, 0.93, 6.55], [-1.59, 2.76, 8.1], [-1.59, 0.93, 9.66], [-3.18, 0.0, 12.69], [-3.18, 1.83, 14.24], [-3.18, 0.0, 15.8], [-3.18, 1.83, 18.89], [-1.59, 0.92, 20.45], [-3.18, 1.83, 22.0], [-1.61, 0.89, 24.99], [-1.59, 2.74, 26.52], [-1.52, 0.96, 28.12], [-3.18, -1.83, 6.55], [-3.18, 0.01, 8.1], [-3.18, -1.82, 9.66], [-0.0, 0.0, 12.69], [-0.0, 1.83, 14.24], [-4.77, -2.75, 15.8], [-4.77, -0.92, 18.89], [-3.18, -1.83, 20.45], [-4.77, -0.92, 22.0], [-3.18, -1.81, 24.99], [-3.18, -0.01, 26.6], [-3.16, 3.57, 28.12], [-0.0, 3.68, 6.55], [-0.0, 0.01, 8.1], [-0.0, 3.68, 9.66], [-1.59, 2.75, 12.69], [-1.59, 4.59, 14.24], [-1.59, 2.75, 15.8], [-1.59, 4.59, 18.89], [-0.0, 3.67, 20.45], [-1.59, 4.59, 22.0], [-4.73, 0.89, 24.99], [-4.76, 2.74, 26.53], [-0.08, 3.7, 28.12], [-4.76, 2.75, 41.41], [-2.37, 4.1, 41.45], [-2.37, 1.39, 41.45], [-0.02, 2.75, 41.45], [-1.59, 2.75, 39.33], [-3.97, 1.37, 39.25], [-3.97, -1.38, 39.25], [-1.59, -0.0, 39.25], [-3.18, -0.0, 37.01], [-0.79, 1.37, 37.01], [-0.79, 4.12, 37.01], [-3.18, 2.75, 37.01], [-4.77, 2.75, 34.81], [-2.39, 4.13, 34.77], [-2.38, 1.37, 34.77], [-4.76, -0.0, 34.77], [-1.59, 2.74, 32.51], [-3.94, 1.37, 32.5], [-3.98, -1.36, 32.5], [-1.6, -0.03, 32.5], [-3.18, -0.0, 30.29], [-0.81, 1.34, 30.35], [-0.75, 4.11, 30.35], [-3.19, 2.78, 30.35]], "relaxed_positions_A": [[-1.59, 0.93, 6.55], [-1.59, 2.76, 8.1], [-1.59, 0.93, 9.66], [-3.18, 0.0, 12.69], [-3.18, 1.83, 14.24], [-3.18, 0.0, 15.8], [-3.18, 1.83, 18.89], [-1.59, 0.92, 20.45], [-3.18, 1.83, 22.0], [-1.63, 0.9, 25.0], [-1.59, 2.75, 26.52], [-1.49, 0.99, 28.13], [-3.18, -1.83, 6.55], [-3.18, 0.01, 8.1], [-3.18, -1.82, 9.66], [0.0, 0.0, 12.69], [0.0, 1.83, 14.24], [-4.77, -2.75, 15.8], [-4.77, -0.92, 18.89], [-3.18, -1.83, 20.45], [-4.77, -0.92, 22.0], [-3.18, -1.8, 25.0], [-3.18, -0.0, 26.63], [-3.17, 3.54, 28.14], [-0.0, 3.68, 6.55], [-0.0, 0.01, 8.1], [-0.0, 3.68, 9.66], [-1.59, 2.75, 12.69], [-1.59, 4.59, 14.24], [-1.59, 2.75, 15.8], [-1.59, 4.59, 18.89], [0.0, 3.67, 20.45], [-1.59, 4.59, 22.0], [-4.74, 0.9, 25.0], [-4.77, 2.75, 26.52], [-0.12, 3.72, 28.13], [-4.76, 2.74, 41.45], [-2.37, 4.1, 41.49], [-2.36, 1.38, 41.49], [-0.01, 2.74, 41.49], [-1.58, 2.74, 39.37], [-3.96, 1.37, 39.29], [-3.96, -1.38, 39.3], [-1.58, -0.01, 39.29], [-3.17, -0.01, 37.05], [-0.79, 1.37, 37.05], [-0.79, 4.12, 37.05], [-3.17, 2.74, 37.05], [-4.76, 2.74, 34.87], [-2.38, 4.12, 34.8], [-2.37, 1.36, 34.8], [-4.76, -0.0, 34.8], [-1.58, 2.75, 32.55], [-3.93, 1.37, 32.55], [-3.98, -1.36, 32.55], [-1.6, -0.04, 32.55], [-3.17, -0.01, 30.4], [-0.84, 1.33, 30.36], [-0.72, 4.1, 30.36], [-3.18, 2.8, 30.36]], "largest_force_eV_per_A": 0.014}, "run_times": ["structure search with the learned potential PET-MAD and D3 (60 atoms): 95 s on 16 vCPUs (AMD EPYC).", "r²SCAN+rVV10 potentials and edges of a bulk crystal in our DFT code (3 atoms): 9 s on 16 vCPUs (AMD EPYC).", "HSE06 band edges of a bulk crystal in our DFT code (3 atoms): 17 s on 16 vCPUs (AMD EPYC).", "r²SCAN+rVV10 relaxation of a slab in our DFT code, 3 runs (24 to 60 atoms): 31 to 127 s each on 16 vCPUs (AMD EPYC).", "r²SCAN+rVV10 single point of a slab in our DFT code, 3 runs (24 to 60 atoms): 35 to 208 s each on 16 vCPUs (AMD EPYC, Intel Xeon)."]}